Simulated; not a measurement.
{"formula": "Tl2RaBr8", "space_group": "C2/m", "property": "effective masses", "method": {"name": "r²SCAN+rVV10 without spin–orbit coupling or phonons, as the bare bands' conductivity masses, averaged over each edge's carriers at 300 K", "program": "The DFT code and BoltzTraP2 26.3.1", "known_error": "In our tests against HSE06 with spin–orbit coupling, r²SCAN's mean masses were 8% off for the electrons of 12 semiconductors and 13% off for the holes of nine, which were mostly too light."}, "notes": ["A carrier's mass is the harmonic mean over directions.", "The distance to the next band is the least at one k-point, among the states within 0.1 eV of the edge.", "Spin–orbit coupling on its heavy atoms can change the masses markedly.", "Coordinates of k are in the reciprocal axes of the conventional cell.", "The remaining notes are on the crystal's structure and ground state.", "Nearly all the compounds of Ra from which the hull is built are copies of like elements' compounds, so a missing competing phase is likelier than usual.", "The gap of a halide in r²SCAN+rVV10 is typically 25 to 35% too narrow, by our tests."], "caution": "Some of these results are doubtful; see the notes after them.", "structure": {"cell": {"a": 14.73, "b": 7.416, "c": 7.94, "beta": 108.41}, "sites": [["Tl", "4i", 0.2195, 0, 0.7064], ["Ra", "2a", 0, 0, 0], ["Br", "4i", 0.1886, 0, 0.3604], ["Br", "4i", 0.4032, 0, 0.8074], ["Br", "8j", 0.1242, 0.2597, 0.7928]], "relaxed_in": "r²SCAN+rVV10", "starting_structure": "a guess, made by putting other elements into another crystal's structure, with its cell estimated from like compounds, by learned potentials and a fit to DFT's volumes"}, "values": {"electron_mass_mₑ": 0.41, "electron_masses_by_direction_mₑ": {"at 5° from a": 0.26, "along b": 0.38, "at 5° from the normal to the ab plane": 1.1}, "electron_density_of_states_mass_mₑ": 0.45, "effective_density_of_conduction_states_at_300_K_per_cm3": 7.5e+18, "conduction_bottom_at": "Γ", "distance_to_the_next_conduction_band_eV": 0.28, "hole_mass_mₑ": 1.5, "hole_masses_by_direction_mₑ": {"along b": 0.59, "at 13° from c": 5.0, "at 13° from the normal to the bc plane": 9.5}, "hole_density_of_states_mass_mₑ": 3.5, "effective_density_of_valence_states_at_300_K_per_cm3": 1.6e+20, "valence_top_at": "near k = (0.52, 0, 0.14)", "distance_to_the_next_valence_band_eV": 0.05}, "ground_state": {"method": "r²SCAN+rVV10", "program": "dft", "energy_above_hull_meV_per_atom": 57, "magnetic_order": "none"}, "notes_on_the_results": {"notes": ["With spin–orbit coupling the valence top is at Γ, so the holes' masses may differ from these."]}, "run_times": {"this_property": ["r²SCAN+rVV10 single point with band energies, 6 runs (11 atoms, 3×3×3 k-mesh): from 21 s (bands at 44 k-points) to 56 s (bands at 320 k-points) on 16 vCPUs (Intel Xeon), summing to 3.8 min.", "r²SCAN+rVV10 single point with band energies (11 atoms, 3×3×3 k-mesh, bands at 1 k-point): 36 s on 4 vCPUs (Intel Xeon).", "BoltzTraP2, band interpolation and Boltzmann transport (11 atoms, 8 bands, 658 irreducible k-points): 20 s on 4 vCPUs (AMD EPYC).", "Together these used 65 vCPU-minutes."]}}